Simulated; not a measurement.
{"formula": "Rb2PoSe4", "space_group": "C2/m", "property": "orbital make-up of the electronic states", "method": {"name": "r²SCAN+rVV10, with Löwdin's projections of the states", "program": "our DFT code", "known_error": "In our tests on 61 crystals, our DFT code and VASP agreed within 0.05 eV on a centre and 1 point on a share nine times in ten, but another choice of orbitals often changes a share by 10 to 60% of itself, and typically moves a centre by 0.1 eV, or by 0.3 for an early metal's d and 0.7 for a metal's p."}, "notes": ["Our DFT code projects the states on free atoms' orbitals, made orthogonal by Löwdin's method, and our own script averages over energy, so counts and shares are approximate.", "A shell's centre is the mean energy of the middle 80% of its filled states, over all its element's atoms, and its marks are the means around their 10% and 90% points. Its count includes its share of the bonds, so a formally empty shell has one too.", "Energies are from the valence-band top, and states are counted down to −17 eV. A shell may have gaps between its marks, so its centre is a mean and needn't be a level. Weight in a distant band can pull a mark far out, and the centre too.", "The shares of the highest filled and the lowest empty state are means over any states that are degenerate with them. Those within 0.3 eV can differ, since a flatter band nearby can outweigh that state.", "The rest of the states lies in shells that aren't named, such as most elements' outer s, or in no orbital, as between the atoms. Most metals' empty p shells aren't projected on, so their neighbours' counts and shares take in part of that weight.", "These states are calculated without spin–orbit coupling, which would split Po 6p, Rb 4p and Se 4p.", "The remaining notes are on the crystal's structure and ground state.", "Nearly all the compounds of Po from which the hull is built are copies of like elements' compounds, so a missing competing phase is likelier than usual."], "caution": "The crystal's structure or ground state is in some doubt; see the notes after the results.", "structure": {"cell": {"a": 11.004, "b": 8.615, "c": 5.332, "beta": 115.89}, "sites": [["Rb", "4i", 0.3257, 0, 0.6759], ["Po", "2a", 0, 0, 0], ["Se", "8j", 0.0859, 0.2413, 0.7344]], "relaxed_in": "r²SCAN+rVV10", "starting_structure": "a guess, made by putting other elements into another crystal's structure, with its cell estimated from like compounds, by learned potentials and a fit to DFT's volumes"}, "values": {"filled_shells": {"Rb 4p": {"electrons_per_atom": 6.0, "centre_eV": -10.89, "lower_mark_eV": -11.2, "upper_mark_eV": -10.7}, "Po 6p": {"electrons_per_atom": 3.7, "centre_eV": -2.58, "lower_mark_eV": -6.3, "upper_mark_eV": -1.0}, "Se 4p": {"electrons_per_atom": 4.5, "centre_eV": -2.49, "lower_mark_eV": -5.4, "upper_mark_eV": -0.5}}, "shares_within_0.3_eV_of_the_valence_band_top_percent": {"Se 4p": 92, "Po 6p": 3, "the rest": 4}, "shares_within_0.3_eV_of_the_conduction_band_bottom_percent": {"Se 4p": 75, "Po 6p": 9, "the rest": 16}, "shares_of_the_highest_filled_state_percent": {"Se 4p": 99, "the rest": 1}, "shares_of_the_lowest_empty_state_percent": {"Se 4p": 75, "Po 6p": 10, "the rest": 15}}, "ground_state": {"method": "r²SCAN+rVV10", "program": "our DFT code", "energy_above_hull_meV_per_atom": 0, "magnetic_order": "none"}, "notes_on_the_results": {"notes": ["The highest energy at which Rb 4p holds most of the states is −10.53 eV, with no empty range between that and the next filled states.", "The remaining notes are on the crystal's structure and ground state.", "Spin–orbit coupling narrows the gap in r²SCAN+rVV10 little, if at all. In our tests on such compounds of Pb, Bi or Po, that gap was typically 20 to 30% narrower than HSE06's, which may itself be too wide."]}, "run_times": {"this_property": ["Our DFT code, r²SCAN+rVV10 single point with density of states (7 atoms, 96 k-points, 972-point k-mesh for the density of states): 37 s on 16 vCPUs (Intel Xeon)."]}}